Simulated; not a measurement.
{"title": "Ordered monolayers of R–SH (R = undec-10-enyl) on bare TiN(100)", "method": "Plane-wave PAW DFT in VASP 6.6.1, at 0 K with no vibrations. rev-vdW-DF2 relaxed the structures, and r²SCAN+rVV10, optB88-vdW and BEEF-vdW are single points on those. The three vdW-DFs use VASP's recommended PAW datasets at 500 eV, and r²SCAN+rVV10 harder ones at 600 eV. The single points have real-space projectors, a dipole correction and on a metal a finer mesh of k-points than the relaxations. Smearing is Gaussian, of 0.15 eV on a metal and otherwise 0.03, and energies are extrapolated to none. At each density, rigid molecules with extended chains were packed from random starts, the learned potential PET-MAD-S with D3 relaxed and varied the best of those, and DFT relaxed the lowest few. The free molecule is the lowest of up to four conformers, with its chain extended.", "known_errors": "This kind of calculation missed our marks against measured monolayers, each of which was compared at its measured density, or else at the one with the lowest energy per molecule. For 33 layers the change of work function was off by 0.5 to 0.6 eV (69 to 87%, by the functional), mostly too negative, which is about as poor as guessing one value. Only 8 of those were measured from a clean face, and there rev-vdW-DF2 was off by 0.4 eV (56%). The tilts of 22 were off by 23° (109%), mostly too large. The thicknesses of 13 were off by 18%, and the densities of 18 by 19%, both mostly too small. The energies are unchecked. A second, harder search of 55 random layers found a packing over 0.1 eV lower for 3 of them, by up to 0.3 eV (16%). It moved their changes of work function, which depend strongly on the packing, by about 0.14 eV (12%) on average, and by up to 1.6 eV. Finer k-points moved 16 layers' energies by at most 0.02 eV (0.3% on average). The layer is a perfect crystal with at most three molecules in its cell, on a flat face. So small a cell can space the heads unevenly, which overstates a layer's crowding. A real layer has disordered chains, domains and pinholes, and may rebuild the face, as thiolates do on Cu, Ag and Au by binding adatoms. The search started from the stated form of the head, with acidic protons free to move, so another form may be lower. No barrier to forming the layer, or to its falling apart, was calculated. The energies leave out the entropy that a gas loses on binding, and any solvent, so they don't by themselves say which density forms. ", "face": {"name": "bare TiN(100)", "made": "The slab was cut from the bulk crystal, with 4 atomic layers. The lowest 2 are held at the bulk's places. It keeps the lattice constants of r²SCAN+rVV10, and was relaxed again in each layer's own cell."}, "molecule": {"formula": "C₁₁H₂₂S", "smiles": "SCCCCCCCCCC=C", "R": "undec-10-enyl"}, "equation": "R–SH → RS* + ½ H₂", "notation": "* marks what is on the face, and a negative energy is downhill from the clean face and the gas. A tilt is from the face's normal, and the thickness runs from the clean face's highest atom to each molecule's highest, both other than H, and is averaged over the cell's molecules. The change of work function is that of the vacuum level over the face, against that under the slab.", "layers": [{"molecules_per_nm²": 4.48, "area_per_molecule_Å²": 22.3, "molecules_in_the_cell": 2, "k_points": "4×10", "energy_of_the_equation_per_molecule_eV": {"rev-vdW-DF2": -1.98, "r²SCAN+rVV10": -2.15, "optB88-vdW": -2.43, "BEEF-vdW": -1.58}, "energy_per_area_in_rev-vdW-DF2_eV_per_nm²": -8.9, "change_of_work_function_eV": {"rev-vdW-DF2": 1.48, "r²SCAN+rVV10": 1.72, "optB88-vdW": 1.52, "BEEF-vdW": 1.62}, "work_function_of_the_clean_slab_eV": {"rev-vdW-DF2": 3.19, "r²SCAN+rVV10": 2.78, "optB88-vdW": 3.19, "BEEF-vdW": 3.14}, "tilt_of_each_tail_degrees": [36, 35], "thickness_Å": 13.4, "gauche_bonds_within_the_cell's_tails": 0, "each_molecule's_bonds_to_the_face_Å": ["S–Ti 2.53, S–Ti 2.76", "S–Ti 2.38"], "packings_relaxed_with_the_potential": 80, "DFT's_other_packings_above_it_eV_per_molecule": [0.02, 0.1]}, {"molecules_per_nm²": 3.74, "area_per_molecule_Å²": 26.8, "molecules_in_the_cell": 1, "k_points": "7×10", "energy_of_the_equation_per_molecule_eV": {"rev-vdW-DF2": -1.94, "r²SCAN+rVV10": -2.17, "optB88-vdW": -2.38, "BEEF-vdW": -1.31}, "energy_per_area_in_rev-vdW-DF2_eV_per_nm²": -7.3, "change_of_work_function_eV": {"rev-vdW-DF2": 1.14, "r²SCAN+rVV10": 1.33, "optB88-vdW": 1.18, "BEEF-vdW": 1.27}, "work_function_of_the_clean_slab_eV": {"rev-vdW-DF2": 3.2, "r²SCAN+rVV10": 2.8, "optB88-vdW": 3.2, "BEEF-vdW": 3.15}, "tilt_of_each_tail_degrees": [53], "thickness_Å": 10.9, "gauche_bonds_within_the_cell's_tails": 0, "each_molecule's_bonds_to_the_face_Å": ["S–Ti 2.58, S–Ti 2.69"], "packings_relaxed_with_the_potential": 58, "DFT's_other_packings_above_it_eV_per_molecule": [0.0, 0.02]}, {"molecules_per_nm²": 3.2, "area_per_molecule_Å²": 31.2, "molecules_in_the_cell": 2, "k_points": "5×6", "energy_of_the_equation_per_molecule_eV": {"rev-vdW-DF2": -2.0, "r²SCAN+rVV10": -2.18, "optB88-vdW": -2.42, "BEEF-vdW": -1.6}, "energy_per_area_in_rev-vdW-DF2_eV_per_nm²": -6.4, "change_of_work_function_eV": {"rev-vdW-DF2": 1.04, "r²SCAN+rVV10": 1.24, "optB88-vdW": 1.08, "BEEF-vdW": 1.16}, "work_function_of_the_clean_slab_eV": {"rev-vdW-DF2": 3.18, "r²SCAN+rVV10": 2.79, "optB88-vdW": 3.19, "BEEF-vdW": 3.14}, "tilt_of_each_tail_degrees": [55, 54], "thickness_Å": 10.6, "gauche_bonds_within_the_cell's_tails": 0, "each_molecule's_bonds_to_the_face_Å": ["S–Ti 2.57, S–Ti 2.72", "S–Ti 2.58, S–Ti 2.67"], "packings_relaxed_with_the_potential": 80, "DFT's_other_packings_above_it_eV_per_molecule": [0.09, 0.09]}], "between_the_densities": {"molecules_per_nm²_with_the_lowest_energy_per_molecule": {"rev-vdW-DF2": 3.2, "r²SCAN+rVV10": 3.2, "optB88-vdW": 4.48, "BEEF-vdW": 3.2}, "one_density_is_within_0.05_eV_of_the_lowest_in_every_method": true, "energy_of_each_added_molecule_eV": {"from 3.20 to 3.74 per nm²": {"rev-vdW-DF2": -1.6, "r²SCAN+rVV10": -2.1, "optB88-vdW": -2.2, "BEEF-vdW": 0.4}, "from 3.74 to 4.48 per nm²": {"rev-vdW-DF2": -2.2, "r²SCAN+rVV10": -2.0, "optB88-vdW": -2.6, "BEEF-vdW": -3.0}}, "note": "An added molecule's energy is a small difference between two layers, which magnifies their errors several times."}, "structure_of_one_layer": {"molecules_per_nm²": 4.48, "cell_Å": [[-0.0, 10.77, 0.0], [-4.142, -0.828, 0.0], [0.0, 0.0, 42.0]], "atoms_Å": ["Ti -0.41 2.07 1.00 held", "N -2.49 1.66 1.00 held", "Ti -2.49 1.66 3.11 held", "N -0.41 2.07 3.11 held", "Ti -0.42 2.05 5.25", "N -2.49 1.66 5.25", "Ti -2.50 1.65 7.26", "N -2.95 3.68 7.29", "Ti -2.90 3.73 1.00 held", "N -0.83 4.14 1.00 held", "Ti -0.83 4.14 3.11 held", "N -2.90 3.73 3.11 held", "Ti -2.92 3.73 5.23", "N -0.84 4.14 5.27", "Ti -0.87 4.16 7.36", "N -1.19 6.26 7.26", "Ti -3.73 7.87 1.00 held", "N -1.66 8.28 1.00 held", "Ti -1.66 8.28 3.11 held", "N -3.73 7.87 3.11 held", "Ti -3.73 7.88 5.24", "N -1.65 8.29 5.25", "Ti -1.65 8.29 7.26", "N -2.06 -0.41 7.30", "Ti -2.07 -0.41 1.00 held", "N 0.00 0.00 1.00 held", "Ti 0.00 0.00 3.11 held", "N -2.07 -0.41 3.11 held", "Ti -2.07 -0.41 5.22", "N 0.00 0.00 5.25", "Ti 0.01 -0.01 7.47", "N -0.44 2.08 7.38", "Ti -1.24 6.21 1.00 held", "N -3.31 5.80 1.00 held", "Ti -3.31 5.80 3.11 held", "N -1.24 6.21 3.11 held", "Ti -1.23 6.21 5.22", "N -3.31 5.80 5.26", "Ti -3.30 5.78 7.37", "N -3.72 7.86 7.37", "S -2.30 5.00 9.56", "C -1.72 6.56 10.32", "C -1.23 6.42 11.76", "C -0.95 7.81 12.35", "C -0.48 7.79 13.80", "C -0.28 9.20 14.36", "C 0.23 9.22 15.81", "C 0.36 10.64 16.37", "C 0.90 10.69 17.80", "C 1.00 12.13 18.32", "C 1.57 12.24 19.70", "C 0.99 12.87 20.72", "H -0.90 6.96 9.70", "H -2.55 7.28 10.28", "H -2.00 5.91 12.37", "H -0.32 5.79 11.79", "H -0.20 8.33 11.72", "H -1.87 8.42 12.27", "H -1.21 7.25 14.42", "H 0.47 7.23 13.88", "H -1.24 9.75 14.31", "H 0.43 9.76 13.72", "H -0.46 8.64 16.45", "H 1.20 8.71 15.86", "H 1.03 11.23 15.71", "H -0.62 11.14 16.33", "H 1.90 10.21 17.84", "H 0.25 10.10 18.47", "H 1.64 12.70 17.62", "H 0.00 12.61 18.30", "H 2.55 11.76 19.86", "H 0.01 13.36 20.61", "H 1.46 12.93 21.71", "S 0.23 -0.11 9.84", "C 0.81 1.56 10.34", "C 1.20 1.59 11.81", "C 1.57 2.98 12.31", "C 1.93 2.98 13.80", "C 2.26 4.37 14.36", "C 2.60 4.36 15.84", "C 2.91 5.74 16.41", "C 3.26 5.76 17.89", "C 3.50 7.18 18.42", "C 3.92 7.23 19.85", "C 3.27 7.89 20.82", "H 1.71 1.80 9.73", "H 0.02 2.30 10.12", "H 0.35 1.19 12.41", "H 2.05 0.89 11.97", "H 2.41 3.39 11.72", "H 0.72 3.68 12.13", "H 1.08 2.55 14.38", "H 2.79 2.31 13.97", "H 1.39 5.04 14.19", "H 3.10 4.81 13.78", "H 1.77 3.91 16.41", "H 3.48 3.69 16.01", "H 3.74 6.20 15.83", "H 2.03 6.40 16.24", "H 4.17 5.15 18.06", "H 2.46 5.27 18.48", "H 4.29 7.65 17.79", "H 2.58 7.79 18.28", "H 4.84 6.69 20.11", "H 2.35 8.44 20.61", "H 3.63 7.90 21.85"]}, "run_times": ["rev-vdW-DF2 relaxation of a molecule in VASP, with the learned potential PET-MAD-S choosing the steps, 4 runs (34 atoms): 273 to 756 s each on 32 vCPUs (AMD EPYC).", "single points of a molecule in VASP, in rev-vdW-DF2, optB88-vdW, BEEF-vdW (34 atoms): 406 s on 32 vCPUs (AMD EPYC).", "single points of a molecule in VASP, in r²SCAN+rVV10 (34 atoms): 473 s on 32 vCPUs (Intel Xeon).", "rev-vdW-DF2 relaxation of a molecule in VASP, with the learned potential PET-MAD-S choosing the steps (2 atoms): 160 s on 8 vCPUs (AMD EPYC).", "single points of a molecule in VASP, in rev-vdW-DF2, optB88-vdW, BEEF-vdW (2 atoms): 206 s on 8 vCPUs (AMD EPYC).", "single points of a molecule in VASP, in r²SCAN+rVV10 (2 atoms): 183 s on 8 vCPUs (AMD EPYC).", "search over packings with the learned potential PET-MAD-S and D3, 2 runs (106 to 122 atoms): 423 to 570 s each on 32 vCPUs (AMD EPYC).", "rev-vdW-DF2 relaxation in VASP, with the learned potential PET-MAD-S choosing the steps, 11 runs (56 to 122 atoms): 1,229 to 8,214 s each on 32 vCPUs (AMD EPYC, Intel Xeon).", "rev-vdW-DF2 relaxation in VASP, with the learned potential PET-MAD-S choosing the steps, 4 runs (24 to 40 atoms): 822 to 3,280 s each on 16 vCPUs (AMD EPYC).", "single points in VASP, in rev-vdW-DF2, optB88-vdW, BEEF-vdW, 4 runs (56 to 122 atoms): 2,052 to 5,172 s each on 32 vCPUs (AMD EPYC, Intel Xeon).", "single points in VASP, in r²SCAN+rVV10, 6 runs (24 to 122 atoms): 3,061 to 14,473 s each on 32 vCPUs (AMD EPYC).", "single points in VASP, in rev-vdW-DF2, with spin, 3 runs (57 to 122 atoms): 1,373 to 2,296 s each on 32 vCPUs (AMD EPYC).", "single points in VASP, in rev-vdW-DF2, optB88-vdW, BEEF-vdW, 2 runs (24 to 40 atoms): 1,987 to 7,409 s each on 16 vCPUs (AMD EPYC).", "search over packings with the learned potential PET-MAD-S and D3 (57 atoms): 228 s on 16 vCPUs (AMD EPYC)."]}